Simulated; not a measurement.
{"formula": "BiCu3Se4", "space_group": "Pmn2_1", "property": "Bader charges", "method": {"name": "r²SCAN, with Bader's analysis of the density", "program": "our DFT code", "known_error": "In our tests on over 100 crystals, our DFT code's and VASP's mean charges of an element differed by 0.01 e in the median, and by about 0.3 e at most, in perchlorates, where our DFT code's match a calculation with all the electrons."}, "notes": ["A Bader charge is not an oxidation state: in a salt it's usually smaller, and in an alloy it also counts how the atoms share the space.", "Our own script averages the atoms' charges, and gives any maximum of the density on a bond between two like atoms of a non-metal or metalloid to those atoms.", "Electrons between the atoms, as in an electride, count as an atom's unless the density has a maximum there.", "The values leave out spin–orbit coupling."], "structure": {"cell": {"a": 8.025, "b": 6.895, "c": 6.744}, "sites": [["Bi", "2a", 0, 0.1674, 0], ["Cu", "2a", 0, 0.8248, 0.4987], ["Cu", "4b", 0.2493, 0.3325, 0.4941], ["Se", "2a", 0, 0.1591, 0.4188], ["Se", "2a", 0, 0.7942, 0.8508], ["Se", "4b", 0.2225, 0.6481, 0.3466]], "relaxed_in": "r²SCAN", "starting_structure": "a guess, made by putting other elements into another crystal's structure, and relaxing or resizing it with learned potentials"}, "values": {"mean_charges_e": {"Bi": 1.03, "Cu": 0.46, "Se": -0.6}, "mean_basin_volumes_Å3": {"Bi": 28.0, "Cu": 14.9, "Se": 28.5}}, "ground_state": {"method": "r²SCAN", "program": "our DFT code", "energy_above_hull_meV_per_atom": 47, "magnetic_order": "none"}, "notes_on_the_results": {"notes": ["The remaining notes are on the crystal's structure and ground state.", "Another structure of this formula, one built by analogy with a form of Cu₃SbSe₄, in space group I-42m, lies 9 meV per atom below the crystal."]}, "run_times": {"this_property": ["Our DFT code, r²SCAN single point with Bader charges (16 atoms, 240 k-points): 41 s on 16 vCPUs (AMD EPYC)."]}}